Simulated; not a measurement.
{"series": "Guests in Ti₂AlN, on the Ti site", "what_changes": "the guest", "about": "These values are gathered from the members' own records, and the series may have further members that aren't given here. A pair of members is compared in the methods that have both. The methods disagree on it if two put it in opposite orders, each by more than any stated margin, and it's otherwise too close to tell if one is within that margin. Signs are counted likewise. A percentage is null where the mean size is within the margin. Agreement between methods doesn't show that they're right.", "quantities": [{"quantity": "the solution energy from the guest's element, with the replaced atom going to its own pure element, in eV", "methods_and_checks": ["Calculated in the DFT code at 0 K, at r²SCAN's structures, which began from a learned potential's search. The other methods are single points. These solution energies haven't been checked against measurements."], "members": [{"member": "Li", "r²SCAN": 1.87, "PBEsol": 1.94, "RPBE": 1.65, "optB86b-vdW": 1.83}, {"member": "Be", "r²SCAN": 2.79, "PBEsol": 2.69, "RPBE": 2.53, "optB86b-vdW": 2.62}, {"member": "Na", "r²SCAN": 3.42, "PBEsol": 3.6, "RPBE": 3.32, "optB86b-vdW": 3.4}, {"member": "Mg", "r²SCAN": 1.96, "PBEsol": 2.06, "RPBE": 1.85, "optB86b-vdW": 1.93}, {"member": "Si", "r²SCAN": 3.9, "PBEsol": 3.48, "RPBE": 3.62, "optB86b-vdW": 3.65}, {"member": "K", "r²SCAN": 6.0, "PBEsol": 6.03, "RPBE": 5.89, "optB86b-vdW": 5.73}, {"member": "Ca", "r²SCAN": 2.68, "PBEsol": 2.63, "RPBE": 2.56, "optB86b-vdW": 2.43}, {"member": "Sc", "r²SCAN": 0.3, "PBEsol": 0.32, "RPBE": 0.29, "optB86b-vdW": 0.25}, {"member": "V", "r²SCAN": 0.84, "PBEsol": 0.81, "RPBE": 0.77, "optB86b-vdW": 0.82}, {"member": "Cr", "r²SCAN": 1.82, "PBEsol": 1.86, "RPBE": 1.73, "optB86b-vdW": 1.84}, {"member": "Mn", "r²SCAN": 1.79, "PBEsol": 2.06, "RPBE": 1.81, "optB86b-vdW": 1.98}, {"member": "Fe", "r²SCAN": 2.49, "PBEsol": 2.44, "RPBE": 2.27, "optB86b-vdW": 2.4}, {"member": "Co", "r²SCAN": 2.64, "PBEsol": 2.66, "RPBE": 2.47, "optB86b-vdW": 2.6}, {"member": "Cu", "r²SCAN": 3.01, "PBEsol": 3.07, "RPBE": 2.74, "optB86b-vdW": 2.96}, {"member": "Zn", "r²SCAN": 2.98, "PBEsol": 3.02, "RPBE": 2.79, "optB86b-vdW": 2.95}, {"member": "Ga", "r²SCAN": 3.24, "PBEsol": 3.15, "RPBE": 3.01, "optB86b-vdW": 3.13}, {"member": "Ge", "r²SCAN": 3.78, "PBEsol": 3.66, "RPBE": 3.44, "optB86b-vdW": 3.58}, {"member": "Y", "r²SCAN": 1.74, "PBEsol": 1.69, "RPBE": 1.56, "optB86b-vdW": 1.57}, {"member": "Nb", "r²SCAN": 0.87, "PBEsol": 0.85, "RPBE": 0.78, "optB86b-vdW": 0.85}, {"member": "Mo", "r²SCAN": 1.65, "PBEsol": 1.56, "RPBE": 1.52, "optB86b-vdW": 1.57}, {"member": "Ru", "r²SCAN": 2.17, "PBEsol": 2.24, "RPBE": 2.09, "optB86b-vdW": 2.2}, {"member": "Rh", "r²SCAN": 1.97, "PBEsol": 2.11, "RPBE": 1.85, "optB86b-vdW": 2.03}, {"member": "Pd", "r²SCAN": 2.08, "PBEsol": 2.18, "RPBE": 1.88, "optB86b-vdW": 2.1}, {"member": "Ag", "r²SCAN": 3.39, "PBEsol": 3.36, "RPBE": 3.13, "optB86b-vdW": 3.29}, {"member": "Cd", "r²SCAN": 3.6, "PBEsol": 3.61, "RPBE": 3.44, "optB86b-vdW": 3.54}, {"member": "In", "r²SCAN": 3.69, "PBEsol": 3.71, "RPBE": 3.62, "optB86b-vdW": 3.69}, {"member": "Sn", "r²SCAN": 3.99, "PBEsol": 3.97, "RPBE": 3.76, "optB86b-vdW": 3.92}, {"member": "Sb", "r²SCAN": 4.16, "PBEsol": 4.14, "RPBE": 3.91, "optB86b-vdW": 4.07}, {"member": "La", "r²SCAN": 3.65, "PBEsol": 3.63, "RPBE": 3.36, "optB86b-vdW": 3.45}, {"member": "Hf", "r²SCAN": 0.49, "PBEsol": 0.49, "RPBE": 0.46, "optB86b-vdW": 0.47}, {"member": "Ta", "r²SCAN": 0.94, "PBEsol": 0.9, "RPBE": 0.86, "optB86b-vdW": 0.91}, {"member": "W", "r²SCAN": 2.03, "PBEsol": 1.88, "RPBE": 1.88, "optB86b-vdW": 1.9}, {"member": "Re", "r²SCAN": 2.33, "PBEsol": 2.29, "RPBE": 2.26, "optB86b-vdW": 2.29}, {"member": "Os", "r²SCAN": 2.75, "PBEsol": 2.78, "RPBE": 2.68, "optB86b-vdW": 2.73}, {"member": "Ir", "r²SCAN": 2.44, "PBEsol": 2.56, "RPBE": 2.34, "optB86b-vdW": 2.45}, {"member": "Pt", "r²SCAN": 1.88, "PBEsol": 2.11, "RPBE": 1.73, "optB86b-vdW": 1.96}, {"member": "Au", "r²SCAN": 2.87, "PBEsol": 2.92, "RPBE": 2.62, "optB86b-vdW": 2.82}, {"member": "Bi", "r²SCAN": 4.88, "PBEsol": 4.81, "RPBE": 4.61, "optB86b-vdW": 4.73}], "agreement": {"margin": 0.05, "PBEsol against r²SCAN": {"on_each_member's_sign": {"agree": 38, "disagree": 0}, "on_each_pair's_order": {"agree": 664, "disagree": 11, "too_close_to_tell": 28}, "mean_difference": 0.005, "mean_absolute_difference_as_percent_of_the_mean_size": 3.0, "mean_absolute_difference_in_changes_between_members_as_percent_of_their_mean_size": 8.8}, "RPBE against r²SCAN": {"on_each_member's_sign": {"agree": 38, "disagree": 0}, "on_each_pair's_order": {"agree": 672, "disagree": 4, "too_close_to_tell": 27}, "mean_difference": -0.158, "mean_absolute_difference_as_percent_of_the_mean_size": 6.1, "mean_absolute_difference_in_changes_between_members_as_percent_of_their_mean_size": 7.5}, "optB86b-vdW against r²SCAN": {"on_each_member's_sign": {"agree": 38, "disagree": 0}, "on_each_pair's_order": {"agree": 672, "disagree": 5, "too_close_to_tell": 26}, "mean_difference": -0.0642, "mean_absolute_difference_as_percent_of_the_mean_size": 3.3, "mean_absolute_difference_in_changes_between_members_as_percent_of_their_mean_size": 7.7}}}]}